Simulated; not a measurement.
{"property": "energy of slip along a plane", "host": "Pd", "host_structure": "fcc", "slip": "slip by 1/6[1 1 -2] on (1 1 1)", "condition": "−2% of biaxial strain", "series": ["The slip by 1/6[1 1 -2] on (1 1 1) in fcc Pd, by biaxial strain"], "definition": "It's the generalised stacking-fault energy: the excess over the perfect crystal, for each unit of area, as the crystal above a plane slips on that below. Its highest value is the unstable fault energy, and isn't a dislocation's Peierls barrier. On the straight path the atoms and the cell relax only along the normal. No atom relaxes along the vector, and the plane keeps its smallest cell, so a lower route may exist. The strain lies in the fault's plane, and the crystal is free along the normal.", "method": "r²SCAN, with plane waves and PAW, in a leaning periodic cell of 10 atoms with no vacuum, and one slip plane in its 23 Å. The learned potential PET-MAD mapped 77 shifts, up to 0.6 Å to either side of the straight path, in the unstrained neutral crystal. It found no route over 4% lower, and r²SCAN's top fell by under 2% when it was shaken and freed sideways. The plane waves faded out smoothly about a cutoff of 390 eV, with Gaussian smearing of 0.2 eV, and energies are taken to zero width. It was relaxed on 17×17×2 (generalised) k-points, and its energy is on 32×32×4 (generalised). r²SCAN gives the perfect crystal a moment of up to 0.39 μB an atom, though it isn't a magnet, so every run was without spin. PBEsol, RPBE and LDA repeated the highest points and the end as single points on r²SCAN's structures, at 360, 360 and 360 eV. The structures were scaled by 0.992 for PBEsol, 1.018 for RPBE and 0.982 for LDA, which brings the pure host to that functional's own volume. There is no spin–orbit coupling, and no vibration or temperature. Neighbours are listed out to 3.37 Å, or to 1.22 times the nearest one's distance if that is more.", "known_errors": "The energy of slip hasn't been checked against measurements. Cells half as long again moved six curves' tops by 0.3% on average. A search on a wider grid, with about four times the points, found no lower unbroken path for any of 20 curves drawn at random. The effect of strain or of carriers hasn't been checked against measurements.", "geometry_r2SCAN": {"vector_in_the_printed_cells_ang": [1.355, 0.782, 0.0], "its_length_ang": 1.564, "gap_between_the_atomic_planes_ang": 2.303}, "straight_path": {"highest_energy_mJ_per_m2": {"r2SCAN": 194, "PBEsol": 218, "RPBE": 169, "LDA": 231}, "agreement": "The methods agree on the sign. They span 62, or 31% of their mean size.", "its_share_of_the_vector": 0.6, "steepest_slope_r2SCAN_GPa": 3.27, "curve_r2SCAN": {"share_of_the_vector": [0.1, 0.2, 0.3, 0.4, 0.5, 0.6, 0.7, 0.8, 0.9, 1.0], "energy_mJ_per_m2": [18.4, 62.0, 112, 156, 184, 194, 186, 166, 145, 135], "restoring_stress_GPa": [2.28, 3.27, 3.13, 2.33, 1.17, -0.06, -1.08, -1.59, -1.31, 0.0], "expansion_along_the_normal_ang": [0.0, 0.02, 0.04, 0.06, 0.06, 0.07, 0.06, 0.05, 0.04, 0.03], "shortest_distance_across_the_plane_ang": ["Pd–Pd 2.75", "Pd–Pd 2.73", "Pd–Pd 2.72", "Pd–Pd 2.72", "Pd–Pd 2.72", "Pd–Pd 2.73", "Pd–Pd 2.73", "Pd–Pd 2.75", "Pd–Pd 2.76", "Pd–Pd 2.80"]}, "at_the_highest_point_r2SCAN": {"on_the_coarser_mesh_mJ_per_m2": 206, "nearest_inequivalent_atoms": [{"element": "Pd", "height_ang": -3.49, "neighbours_ang": "6 Pd at 2.709, 3 Pd at 2.783, 3 Pd at 2.790", "bader_charge_e": 0.0}, {"element": "Pd", "height_ang": -1.18, "neighbours_ang": "6 Pd at 2.709, 2 Pd at 2.726, 3 Pd at 2.790, 1 Pd at 3.220", "bader_charge_e": 0.0}], "cell_ang": [[2.709, 0.0, 0.0], [1.355, 2.346, 0.0], [-0.542, 1.251, 23.099]], "atoms_ang": ["Pd 1.355 0.782 1.118", "Pd 2.709 1.564 3.421", "Pd 1.355 2.346 5.724", "Pd 1.355 0.782 8.026", "Pd 2.709 1.564 10.336", "Pd 2.167 2.816 12.697", "Pd 2.167 1.251 15.007", "Pd 0.813 2.034 17.309", "Pd 2.167 2.816 19.612", "Pd 2.167 1.251 21.914"]}}, "energy_at_the_straight_path's_end_mJ_per_m2": {"r2SCAN": 135, "PBEsol": 144, "RPBE": 111, "LDA": 155}, "perfect_crystal_r2SCAN": {"space_group": "Fm-3m (225)", "unstrained_cell_to_which_the_indices_refer": {"a_ang": 3.91, "b_ang": 3.91, "c_ang": 3.91, "alpha": 90.0, "beta": 90.0, "gamma": 90.0}, "bulk_modulus_at_fixed_shape_and_sites_GPa": 184, "stress_xx_yy_zz_GPa_tension_positive": [-6.4, -6.4, 0.0], "atoms": [{"element": "Pd", "neighbours_ang": "6 Pd at 2.709, 6 Pd at 2.784", "bader_charge_e": 0.0}]}, "run_times": ["r²SCAN relaxation of the perfect crystal, in the DFT code (1 atoms): 13 s on 8 vCPUs (AMD EPYC).", "a search of paths of slip on the learned potential PET-MAD (6 atoms): 13 s on 16 vCPUs (AMD EPYC).", "r²SCAN single points of the perfect crystal, in the DFT code (10 atoms): 169 s on 8 vCPUs (AMD EPYC).", "r²SCAN relaxations and single points along a slip, in the DFT code, 2 runs (10 atoms): 394 to 1,400 s each on 16 vCPUs (AMD EPYC 9755).", "PBEsol search for the perfect crystal's volume, in the DFT code (1 atoms): 3 s on 8 vCPUs (AMD EPYC).", "PBEsol single points on r²SCAN's structures, in the DFT code (10 atoms): 26 s on 16 vCPUs (AMD EPYC).", "RPBE search for the perfect crystal's volume, in the DFT code (1 atoms): 6 s on 8 vCPUs (AMD EPYC).", "RPBE single points on r²SCAN's structures, in the DFT code (10 atoms): 68 s on 16 vCPUs (AMD EPYC 9755).", "LDA search for the perfect crystal's volume, in the DFT code (1 atoms): 5 s on 8 vCPUs (AMD EPYC).", "LDA single points on r²SCAN's structures, in the DFT code (10 atoms): 24 s on 16 vCPUs (AMD EPYC)."]}